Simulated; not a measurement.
{"formula": "PdPt7Si2", "space_group": "I4/mmm", "property": "orbital make-up of the electronic states", "method": {"name": "r²SCAN, with Löwdin's projections of the states", "program": "our DFT code", "known_error": "In our tests on 61 crystals, our DFT code and VASP agreed within 0.05 eV on a centre and 1 point on a share nine times in ten, but another choice of orbitals often changes a share by 10 to 60% of itself, and typically moves a centre by 0.1 eV, or by 0.3 for an early metal's d and 0.7 for a metal's p."}, "notes": ["Our DFT code projects the states on free atoms' orbitals, made orthogonal by Löwdin's method, and our own script averages over energy, so counts and shares are approximate.", "A shell's centre is the mean energy of the middle 80% of its filled states, over all its element's atoms, and its marks are the means around their 10% and 90% points. Its count includes its share of the bonds, so a formally empty shell has one too.", "Energies are from the Fermi level, and states are counted down to −12 eV, or −17 for Si 3p. A shell may have gaps between its marks, so its centre is a mean and needn't be a level. Weight in a distant band can pull a mark far out, and the centre too.", "Densities of states are of both spins, and are converged to about 5%, except beside narrow peaks and in dips. Those at the Fermi level are averaged over about 0.1 eV, so beside a steep edge they take in its tail.", "The rest of the states lies in shells that aren't named, such as most elements' outer s, or in no orbital, as between the atoms. Most metals' empty p shells aren't projected on, so their neighbours' counts and shares take in part of that weight.", "These states are calculated without spin–orbit coupling, which would split Pt 5d."], "structure": {"cell": {"a": 3.943, "c": 19.759}, "sites": [["Pd", "2a", 0, 0, 0], ["Pt", "2b", 0, 0, 0.5], ["Pt", "4d", 0, 0.5, 0.25], ["Pt", "8g", 0, 0.5, 0.1045], ["Si", "4e", 0, 0, 0.3249]], "relaxed_in": "r²SCAN", "starting_structure": "a guess, made by putting other elements into another crystal's structure, and relaxing or resizing it with learned potentials"}, "values": {"filled_shells": {"Pd 4d": {"electrons_per_atom": 9.2, "centre_eV": -2.57, "lower_mark_eV": -5.0, "upper_mark_eV": -0.6}, "Pt 5d": {"electrons_per_atom": 9.0, "centre_eV": -3.6, "lower_mark_eV": -6.2, "upper_mark_eV": -1.0}, "Si 3p": {"electrons_per_atom": 2.7, "centre_eV": -5.65, "lower_mark_eV": -7.7, "upper_mark_eV": -1.9}}, "states_at_the_fermi_level_per_eV_per_atom": 0.48, "mean_states_per_eV_per_atom_in_ranges_from_the_fermi_level": {"−1.5 to 0 eV": 0.9, "−0.3 to 0 eV": 0.65, "0 to 0.3 eV": 0.45, "0 to 1.5 eV": 0.38}, "shares_at_the_fermi_level_percent": {"Pt 5d": 65, "Pd 4d": 13, "Si 3p": 7, "the rest": 14}, "states_at_the_fermi_level_per_eV_per_atom_of_its_element": {"Pd 4d": 0.65, "Pt 5d": 0.45, "Si 3p": 0.18}}, "ground_state": {"method": "r²SCAN", "program": "our DFT code", "energy_above_hull_meV_per_atom": 0, "magnetic_order": "none"}, "notes_on_the_results": {"notes": ["Within 1.5 eV of the Fermi level the density of states, per eV and atom and averaged over about 0.1 eV, is highest (1.41) at −0.65 eV. It stays above half of that from −0.93 to −0.18 eV. Within 1.5 eV of the Fermi level it is lowest (0.29) at +0.75 eV."]}, "run_times": {"this_property": ["Our DFT code, r²SCAN single point with density of states (10 atoms, 9×9×9 k-mesh, 17×17×17 k-mesh for the density of states): 28 s on 16 vCPUs (AMD EPYC)."]}}